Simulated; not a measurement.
{"series": "The cleavage of hcp crystals on (0 0 0 1), with Fe on their sites, 1 in 4 cells", "what_changes": "the crystal", "about": "These values are gathered from the members' own records, and the series may have further members that aren't given here. A pair of members is compared in the methods that have both. The methods disagree on it if two put it in opposite orders, each by more than any stated margin, and it's otherwise too close to tell if one is within that margin. Signs are counted likewise. A percentage is null where the mean size is within the margin. Agreement between methods doesn't show that they're right.", "quantities": [{"quantity": "the change in the relaxed work of separation, in eV for each guest", "methods_and_checks": [{"for": ["Co"], "about": "The work of separation is the energy to part the crystal at a cut, per unit area, and so is the sum of the two new faces' energies. The rigid one moves the two sides apart with no atom relaxed, and the traction is its slope with the opening. The relaxed work's change for each guest is the guest's energy on the new face less that in the crystal, which is the segregation energy in Rice and Wang's theory of embrittlement. A negative one weakens the crystal. The number of guests is fixed, as in a fast fracture, and every cell is neutral. PBEsol relaxed a member in VASP 6.6.1 (a patched build), and any other functional is a single point on its structures, strained to its own lattice but for HSE06 and r²SCAN+rVV10. On the cases calculated so far, the main method missed its check against published measurements, most of them taken from abstracts or at second hand: against solutes' measured enthalpies of segregation to elements' surfaces, the sign was right in 63 of 69. The size was off by 85% (0.33 eV) at the median of 30, and typically 1.7 times the measured one, and the order was right in 87% of the pairs whose measurements differ by over 30%."}, {"for": ["Ru"], "about": "The work of separation is the energy to part the crystal at a cut, per unit area, and so is the sum of the two new faces' energies. The rigid one moves the two sides apart with no atom relaxed, and the traction is its slope with the opening. The relaxed work's change for each guest is the guest's energy on the new face less that in the crystal, which is the segregation energy in Rice and Wang's theory of embrittlement. A negative one weakens the crystal. The number of guests is fixed, as in a fast fracture, and every cell is neutral. r²SCAN relaxed a member in VASP 6.6.1 (a patched build), and any other functional is a single point on its structures, strained to its own lattice but for HSE06 and r²SCAN+rVV10. On the cases calculated so far, the main method missed its check against published measurements, most of them taken from abstracts or at second hand: against solutes' measured enthalpies of segregation to elements' surfaces, the sign was right in 63 of 69. The size was off by 85% (0.33 eV) at the median of 30, and typically 1.7 times the measured one, and the order was right in 87% of the pairs whose measurements differ by over 30%."}], "members": [{"member": "Co", "PBEsol": -0.04, "r2SCAN": 0.07, "RPBE": -0.01, "r2SCAN+rVV10": 0.06}, {"member": "Ru", "note": "From either of two starts, a single point for PBEsol's value kept under half the moments of the state that it repeats, so it may be another magnetic state's.", "r2SCAN": -0.46, "PBEsol": -0.2, "RPBE": -0.3, "r2SCAN+rVV10": -0.48}], "agreement": {"margin": 0.03, "all methods": {"on_each_member's_sign": {"agree": 1, "disagree": 1}, "on_each_pair's_order": {"agree": 1, "disagree": 0}}, "r2SCAN against PBEsol": {"on_each_member's_sign": {"agree": 1, "disagree": 1}, "on_each_pair's_order": {"agree": 1, "disagree": 0}, "mean_difference": -0.075, "mean_absolute_difference_as_percent_of_the_mean_size": 154.2, "mean_absolute_difference_in_changes_between_members_as_percent_of_their_mean_size": 231.2}, "RPBE against PBEsol": {"on_each_member's_sign": {"agree": 1, "disagree": 0, "too_close_to_tell": 1}, "on_each_pair's_order": {"agree": 1, "disagree": 0}, "mean_difference": -0.035, "mean_absolute_difference_as_percent_of_the_mean_size": 54.2, "mean_absolute_difference_in_changes_between_members_as_percent_of_their_mean_size": 81.2}, "r2SCAN+rVV10 against PBEsol": {"on_each_member's_sign": {"agree": 1, "disagree": 1}, "on_each_pair's_order": {"agree": 1, "disagree": 0}, "mean_difference": -0.09, "mean_absolute_difference_as_percent_of_the_mean_size": 158.3, "mean_absolute_difference_in_changes_between_members_as_percent_of_their_mean_size": 237.5}}}, {"quantity": "the change in the peak of the rigid traction, in per cent", "methods_and_checks": [{"for": ["Co"], "about": "The work of separation is the energy to part the crystal at a cut, per unit area, and so is the sum of the two new faces' energies. The rigid one moves the two sides apart with no atom relaxed, and the traction is its slope with the opening. The relaxed work's change for each guest is the guest's energy on the new face less that in the crystal, which is the segregation energy in Rice and Wang's theory of embrittlement. A negative one weakens the crystal. The number of guests is fixed, as in a fast fracture, and every cell is neutral. PBEsol relaxed a member in VASP 6.6.1 (a patched build), and any other functional is a single point on its structures, strained to its own lattice but for HSE06 and r²SCAN+rVV10. On the cases calculated so far, the main method missed its check against published measurements, most of them taken from abstracts or at second hand: against solutes' measured enthalpies of segregation to elements' surfaces, the sign was right in 63 of 69. The size was off by 85% (0.33 eV) at the median of 30, and typically 1.7 times the measured one, and the order was right in 87% of the pairs whose measurements differ by over 30%."}, {"for": ["Ru"], "about": "The work of separation is the energy to part the crystal at a cut, per unit area, and so is the sum of the two new faces' energies. The rigid one moves the two sides apart with no atom relaxed, and the traction is its slope with the opening. The relaxed work's change for each guest is the guest's energy on the new face less that in the crystal, which is the segregation energy in Rice and Wang's theory of embrittlement. A negative one weakens the crystal. The number of guests is fixed, as in a fast fracture, and every cell is neutral. r²SCAN relaxed a member in VASP 6.6.1 (a patched build), and any other functional is a single point on its structures, strained to its own lattice but for HSE06 and r²SCAN+rVV10. On the cases calculated so far, the main method missed its check against published measurements, most of them taken from abstracts or at second hand: against solutes' measured enthalpies of segregation to elements' surfaces, the sign was right in 63 of 69. The size was off by 85% (0.33 eV) at the median of 30, and typically 1.7 times the measured one, and the order was right in 87% of the pairs whose measurements differ by over 30%."}], "members": [{"member": "Co", "PBEsol": -0.8, "r2SCAN": 0.0, "RPBE": -0.7, "r2SCAN+rVV10": -0.4}, {"member": "Ru", "note": "From either of two starts, a single point for PBEsol's value kept under half the moments of the state that it repeats, so it may be another magnetic state's.", "r2SCAN": -6.1, "PBEsol": -2.9, "RPBE": -4.9, "r2SCAN+rVV10": -5.9}], "agreement": {"margin": 1.0, "all methods": {"on_each_member's_sign": {"agree": 1, "disagree": 0, "too_close_to_tell": 1}, "on_each_pair's_order": {"agree": 1, "disagree": 0}}, "r2SCAN against PBEsol": {"on_each_member's_sign": {"agree": 1, "disagree": 0, "too_close_to_tell": 1}, "on_each_pair's_order": {"agree": 1, "disagree": 0}, "mean_difference": -1.2, "mean_absolute_difference_as_percent_of_the_mean_size": 108.1, "mean_absolute_difference_in_changes_between_members_as_percent_of_their_mean_size": 190.5}, "RPBE against PBEsol": {"on_each_member's_sign": {"agree": 1, "disagree": 0, "too_close_to_tell": 1}, "on_each_pair's_order": {"agree": 1, "disagree": 0}, "mean_difference": -0.95, "mean_absolute_difference_as_percent_of_the_mean_size": 56.8, "mean_absolute_difference_in_changes_between_members_as_percent_of_their_mean_size": 100.0}, "r2SCAN+rVV10 against PBEsol": {"on_each_member's_sign": {"agree": 1, "disagree": 0, "too_close_to_tell": 1}, "on_each_pair's_order": {"agree": 1, "disagree": 0}, "mean_difference": -1.3, "mean_absolute_difference_as_percent_of_the_mean_size": 91.9, "mean_absolute_difference_in_changes_between_members_as_percent_of_their_mean_size": 161.9}}}]}